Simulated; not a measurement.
{"formula": "MgGa2Te4", "space_group": "R-3m", "property": "Bader charges", "method": {"name": "r²SCAN+rVV10, with Bader's analysis of the density", "program": "our DFT code", "known_error": "In our tests on over 100 crystals, our DFT code's and VASP's mean charges of an element differed by 0.01 e in the median, and by about 0.3 e at most, in perchlorates, where our DFT code's match a calculation with all the electrons."}, "notes": ["Sites are numbered by element in the order of the structure's list, and are given only where an element's atoms differ by 0.05 e or more.", "A Bader charge is not an oxidation state: in a salt it's usually smaller, and in an alloy it also counts how the atoms share the space.", "Our own script averages the atoms' charges, and gives any maximum of the density on a bond between two like atoms of a non-metal or metalloid to those atoms.", "The values leave out spin–orbit coupling.", "The remaining notes are on the crystal's structure and ground state.", "With spin–orbit coupling a gap in r²SCAN+rVV10 is usually too narrow, so it needn't be nearer the real one than the gap without."], "caution": "The crystal's structure or ground state is in some doubt; see the notes after the results.", "structure": {"cell": {"a": 4.217, "c": 41.854}, "sites": [["Mg", "3a", 0, 0, 0], ["Ga", "6c", 0, 0, 0.2365], ["Te", "6c", 0, 0, 0.1251], ["Te", "6c", 0, 0, 0.2969]], "relaxed_in": "r²SCAN+rVV10", "starting_structure": "a guess, made by putting other elements into a known structure and scaling its cell"}, "values": {"mean_charges_e": {"Mg": 1.64, "Ga": 0.7, "Te": -0.76}, "charges_of_unlike_sites_e": {"Te1": -0.48, "Te2": -1.04}, "mean_basin_volumes_Å3": {"Mg": 6.3, "Ga": 18.6, "Te": 42.9}}, "ground_state": {"method": "r²SCAN+rVV10", "program": "our DFT code", "energy_above_hull_meV_per_atom": 27, "magnetic_order": "none"}, "notes_on_the_results": {"notes": ["The remaining notes are on the crystal's structure and ground state.", "The crystal lies 27 meV per atom above another structure of this formula, one built by analogy with a form of ZnGa₂Te₄, in space group I-4.", "In r²SCAN+rVV10, a gap as narrow as this crystal's is often half the real one, or less."]}, "run_times": {"this_property": ["Our DFT code, r²SCAN+rVV10 single point with Bader charges (7 atoms, 196 k-points): 16 s on 4 vCPUs (AMD EPYC)."]}}